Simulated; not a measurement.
{"property": "how strain changes a point defect's energies", "host": "rutile GeO2", "formula": "GeO2", "defect": "an interstitial H", "symbol": "H_i", "method": "Plane-wave PAW DFT, in a supercell of 144 sites with one k-point away from Γ, Gaussian smearing of 0.01 eV and no symmetry, at 0 K and without vibrations, dispersion or spin–orbit coupling. Each charge starts from its own lowest site, structure and spin, which a search of many sites, rebonded shapes and random moves had found in r²SCAN and HSE06, without strain and with an older build. HSE06 relaxed the atoms to 0.005 eV/Å without strain, and to 0.01 at each strain of the series. DD-r²SCAN and r²SCAN each moved the atoms again, without strain. Each method has its own lattice and elastic constants, and its cutoff's middle is 510 eV in HSE06, 570 eV in DD-r²SCAN and 570 eV in r²SCAN. DD-r²SCAN is a dielectric-dependent global hybrid on r²SCAN, whose 24.9% of exact exchange is the inverse of r²SCAN's optical permittivity. G₀W₀ gives only the slope of the host's gap, on r²SCAN's orbitals and lattice and among 4×4×4 k-points, and warned that its gap or screening isn't converged. Each relaxed cell was searched for lower electronic states. A strained one starts from the unstrained structure and magnetic order, so another form may come lower under strain. Dipoles come from the stress less the perfect supercell's, averaged over the defect's own symmetry. Charged formation energies have Kumagai and Oba's correction, with r²SCAN's static permittivity and its slope in the strain. Their dipoles take the band edge's own slope, in place of the program's estimated offset.", "known_error": "Against measurements, and as a share of their mean size, HSE06 missed the volumes of 12 dopants in Si, Ge, GaAs and diamond by 20% on average, the pressure shifts of 16 levels in Si, Ge, GaAs and InP by 19%, and the traceless dipoles of 6 defects in Si and diamond by 26%, with every clear sign right. Most of those levels' shifts are largely the band's own. No other host was checked, and so no oxide or nitride.", "definitions": "Strain and stress are positive in tension. The conventional cell's a lies along x and its b in the plane of x and y, and tensors are listed as xx, yy, zz, yz, xz and xy. The elastic dipole is minus the formation energy's slope in the strain, with the atoms' chemical potentials fixed. The relaxation volume is that energy's slope in the pressure, where 1 Å³ is 6.24 meV/GPa. It's the crystal's change of volume at a fixed number of sites. An atom's listed neighbours are only its nearest, and may leave out bonds that are over about a tenth longer. A charged defect's values depend on where its electrons go, and have the Fermi level tied to the valence band's top unless they name the conduction band. Where a strain splits either edge, dipoles and slopes take its mean, while the series takes the highest valence state and the lowest conduction one. Under biaxial strain the crystal is a film on the named plane with a free face, and under uniaxial stress a bar along the named direction with free sides, both by linear elasticity. Slopes are for the printed orientation under each equivalent plane or direction. The series takes at each sign the one that lowers the energy most, as if the defect could turn. The values hold only for the printed form and its copies under the host's symmetry. Any form on an unlike site or along an unlike bond wasn't strained, though it can lie close in energy and have slopes of the other sign.", "notes": [], "host_crystal": {"space_group": "P4_2/mnm", "a_b_c_Å": {"HSE06": [4.408, 4.408, 2.861], "DD-r²SCAN": [4.369, 4.369, 2.844], "r²SCAN": [4.412, 4.412, 2.87]}, "volume_per_atom_Å3": {"HSE06": 9.27, "DD-r²SCAN": 9.05, "r²SCAN": 9.31}, "bulk_modulus_GPa": {"HSE06": 244, "DD-r²SCAN": 274, "r²SCAN": 241}, "elastic_constants_in_HSE06_GPa": {"C11": 330, "C12": 179, "C13": 183, "C33": 603, "C44": 158, "C66": 261}, "band_gap_eV": {"HSE06": 3.85, "DD-r²SCAN": 5.43, "r²SCAN": 2.5}, "gap_under_pressure_meV_per_GPa": {"HSE06": 52.8, "DD-r²SCAN": 52.1, "r²SCAN": 51.4, "G₀W₀": 64.3}, "dipole_to_add_per_unit_charge_for_the_conduction_band_in_HSE06_eV": [11.6, 11.6, 20.1, 0.0, 0.0, 0.0]}, "states": [{"charge": 1, "net_spin_μB": 0, "structure_in_HSE06": {"point_group_within_0.1_Å": "m", "in_words": "One H lies between the sites, with 1 O at 0.98 Å.", "nearest_atoms_Å": ["H 0.00 0.00 0.00", "O 0.60 0.78 0.00"]}, "Bader_charges_and_volumes_in_HSE06": "H +0.64 e and 1.2 Å³; the perfect host's Ge +2.64 e and 5.9 Å³; the perfect host's O -1.32 e and 11.0 Å³", "elastic_dipole_eV": {"HSE06": [7.5, 2.2, 4.0, 0.0, 0.0, -5.9], "DD-r²SCAN": [7.9, 2.2, 4.3, 0.0, 0.0, -5.9], "r²SCAN": [7.6, 2.0, 4.1, 0.0, 0.0, -5.7]}, "relaxation_volume_Å3": {"HSE06": 3.1, "DD-r²SCAN": 2.9, "r²SCAN": 3.1}, "relaxation_volume_with_the_Fermi_level_at_the_conduction_band_Å3": {"HSE06": 11.6, "DD-r²SCAN": 11.2, "r²SCAN": 11.3}, "slopes_of_the_formation_energy": {"meV_per_%_of_biaxial_strain": {"(0 0 1)": {"HSE06": -72, "DD-r²SCAN": -74, "r²SCAN": -71}}, "meV_per_%_of_strain_under_uniaxial_stress": {"[1 0 0]": {"HSE06": -59, "DD-r²SCAN": -61, "r²SCAN": -60}, "[0 1 0]": {"HSE06": 19, "DD-r²SCAN": 22, "r²SCAN": 23}}}}], "agreement_of_the_methods": "Each of the defect's volumes and slopes has 3 methods. Of the 5 that aren't close to zero, they agree on every sign, and their range is a median 5% of the largest size.", "series_in_HSE06": {"hydrostatic_pressure": {"volume_change_%": [-1.5, 0.0, 1.5], "pressure_GPa": [3.84, 0.0, -3.49], "band_gap_eV": [4.052, 3.854, 3.665], "charge_+1": {"change_in_formation_energy_meV": [70, 0, -71], "the_same_at_the_conduction_band_meV": [268, 0, -259], "mean_distance_from_H_to_its_1_nearest_O_Å": [0.984, 0.983, 0.982]}}, "biaxial_strain_on_(0 0 1)": {"strain_%": [-2.0, -1.0, 0.0, 1.0, 2.0], "stress_GPa": [-8.97, -4.23, 0.0, 3.73, 6.98], "volume_change_per_unit_strain": 1.39, "band_gap_eV": [4.126, 3.977, 3.854, 3.756, 3.685], "rise_of_the_valence_top_beyond_its_mean_slope_meV": [-15, -4, 0, -4, -15], "charge_+1": {"change_in_formation_energy_meV": [126, 67, 0, -76, -162], "the_same_at_the_conduction_band_meV": [398, 190, 0, -173, -330], "mean_distance_from_H_to_its_1_nearest_O_Å": [0.986, 0.985, 0.983, 0.982, 0.981]}}, "uniaxial_stress_along_[1 0 0]_unless_another_is_named": {"strain_%": [-1.0, 0.0, 1.0], "stress_GPa": [-2.19, 0.0, 2.19], "volume_change_per_unit_strain": 0.38, "band_gap_eV": [3.891, 3.854, 3.829], "rise_of_the_valence_top_beyond_its_mean_slope_meV": [-7, 0, -6], "charge_+1": {"direction": ["[0 1 0]", null, "[1 0 0]"], "change_in_formation_energy_meV": [-28, 0, -65], "the_same_at_the_conduction_band_meV": [9, 0, -89], "mean_distance_from_H_to_its_1_nearest_O_Å": [0.986, 0.983, 0.985]}}}, "run_times": ["HSE06 relaxation and search for lower states of the perfect supercell, in the DFT code (144 atoms): 21 s on one H200.", "HSE06 relaxation and search for lower states, in the DFT code (145 atoms): 33 s on one H200.", "HSE06 relaxations and searches for lower states under strain of the perfect supercell, in the DFT code, 3 runs (144 atoms): 35 to 42 s each on one H200.", "HSE06 relaxations and searches for lower states under strain of the perfect supercell, in the DFT code (144 atoms): 75 s on one H100.", "HSE06 relaxations and searches for lower states under strain, in the DFT code (145 atoms): 152 s on one H200.", "DD-r²SCAN relaxation and search for lower states of the perfect supercell, in the DFT code (144 atoms): 28 s on one H200.", "DD-r²SCAN relaxation and search for lower states, in the DFT code (145 atoms): 32 s on one H200.", "r²SCAN relaxation and search for lower states of the perfect supercell, in the DFT code (144 atoms): 155 s on 8 vCPUs (Intel Xeon).", "r²SCAN relaxation and search for lower states, in the DFT code (145 atoms): 85 s on 8 vCPUs (AMD EPYC)."]}